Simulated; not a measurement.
{"property": "nucleation of a metal on a surface: a small cluster, flat against heaped", "metal": "Pd", "atoms": 4, "substrate": "bare WC(0001), ending in W", "series": ["Pd clusters on bare WC(0001), ending in W, by the number of atoms", "Clusters of 4 atoms on bare WC(0001), ending in W, by the metal", "Clusters of 4 Pd atoms, by the substrate"], "slab": "The slab was cut from the bulk crystal, with 7 atomic layers, and W outermost on both sides. The lowest 3 are held at the bulk's places. Its cell has 84 atoms.", "method": "Plane-wave PAW DFT, with a dipole correction, a 3×3 k-mesh and 0.15 eV of Gaussian smearing, from which the energies are extrapolated to none. r²SCAN+rVV10 (cutoff 450 eV) chose the structures. RPBE (420 eV) and PBEsol (420 eV) relaxed those again wherever they give a value, with no wider search. All are on r²SCAN+rVV10's lattice. In the DFT code each final energy had a search for lower electronic states with collinear spins, which doesn't try every magnetic order. There is no spin–orbit, zero-point or thermal term, and no vibrations were calculated. The free atom is in each method's lowest state, which needn't be the real atom's.", "search": "The learned potentials PET-MAD-S v1.6.0 and PET-OMat-S v1.0.0 (with D3) and a third one relaxed 506 random, grown and altered starts, and any that split or came within 4.3 Å of its periodic image was dropped. r²SCAN+rVV10 at 450 eV on a 2×2 k-mesh shifted off Γ began to relax 16 of their low structures, and went on with 6, of which 3 had the full settings. A potential also chose some of the relaxations' steps, but every structure here ends on DFT's own forces (at most 0.06 eV/Å, or 0.08 in the other relaxed methods).", "definitions": "A cluster is heaped if an atom sits on top of others, or stands over 1.2 Å above one and clearly further from the slab, so an upright one counts. Any other is called flat, and can be tilted, puckered or even three-dimensional. Either may be a saddle. One under which a bond of the slab has parted counts apart, as reacted. Reactions, alloying and defects weren't searched for. But for their difference, the energies are of the lower of flat and heaped, and a positive binding is a gain.", "known_errors": "This method missed our own marks against measurements. In r²SCAN+rVV10, dimers' binding on metals had a median error of 47% (0.09 eV; always guessing the measured median gives 34%), too strong in 6 of 14, with the right sign in 10 of 11 changes over 0.1 eV. Lone atoms' binding, nearly all on metals, had a median error of 26% (0.53 eV; always guessing the measured median gives 15%), too strong in 21 of 26, with the right sign in 48 of 62 changes over 0.1 eV. Whether the flat cluster of six is the lower gave the observed wetting in 50 of 59 pairs, and wrongly said 'wets' in 9 and 'does not wet' in 0, while guessing that metals alone are wetted gets 50. No nitride, silica or passivated face was among these. A search of twice the effort from another seed, on 25 random pairs of this sort, ended over 0.1 eV lower for 8 of 129 structures and as much higher for 1 (by at most 1.2 eV, or 11% of that one's binding against free atoms). It found 6 forms that the first hadn't, and missed 3. With a denser mesh (and a metal one layer thicker) or a wider sheet, the binding per atom of 12 clusters of four against free atoms moved by at most 0.09 eV (2%). Heaped less flat moved by at most 0.11 eV (10% of its mean size), but for one case whose new search missed the lowest heap, by 2.0 eV.", "doubts": ["Bulk Pd is magnetic in r²SCAN+rVV10 and RPBE, which the real metal isn't.", "Some of these results are doubtful; see the notes after them."], "energies_eV": {"heaped less flat, for the whole cluster (positive if flat is lower)": {"r²SCAN+rVV10": 2.09, "RPBE": 1.76, "PBEsol": 2.0}, "binding per atom, against lone adatoms": {"r²SCAN+rVV10": 0.11, "RPBE": 0.02, "PBEsol": 0.12}, "binding of the last atom, against a lone adatom": {"r²SCAN+rVV10": 0.16, "RPBE": 0.05, "PBEsol": 0.16}, "energy per atom over the bulk metal": {"r²SCAN+rVV10": -0.53, "RPBE": -0.72, "PBEsol": -0.58}, "binding per atom, against free atoms": {"r²SCAN+rVV10": 4.97, "RPBE": 3.81, "PBEsol": 5.02}, "binding against two clusters, of 2 and 2 atoms": {"r²SCAN+rVV10": 0.27, "RPBE": 0.09, "PBEsol": 0.3}}, "agreement_on_the_sign": {"heaped less flat, for the whole cluster (positive if flat is lower)": "all 3 methods agree", "binding per atom, against lone adatoms": "too close to tell, as a value is within 0.04 eV of zero"}, "structures_in_r²SCAN+rVV10": {"surface_cell_ang": [[10.07, 0.0], [-5.04, 8.72]], "flat": {"shape": "planar", "raised_atoms": 0, "distances_between_neighbours_ang": [2.87, 2.87, 2.88, 2.88], "each_atom's_nearest_in_the_slab_ang": ["W 2.59, W 2.61, W 2.64", "W 2.59, W 2.59, W 2.63", "W 2.60, W 2.66, W 2.66", "W 2.58, W 2.60, W 2.65"], "heights_over_the_clean_slab's_highest_atom_but_H_ang": [2.0, 1.98, 2.04, 2.0], "largest_move_of_a_slab_atom_but_H_ang": 0.08, "bader_charge_e": -2.03, "atoms'_Hirshfeld_moments_muB": [0.0, 0.0, 0.0, 0.0], "moment_of_the_cell_muB": 0.0, "work_function_eV": 3.96, "binding_within_the_cluster_lifted_off_and_frozen_eV": 4.26, "binding_of_that_frozen_cluster_to_the_slab_eV": 15.64, "distance_to_its_periodic_image_ang": 5.1, "atoms_from_its_middle_ang": ["Pd -1.87 -1.12 0.00", "Pd 0.62 3.24 -0.03", "Pd 0.60 0.37 0.04", "Pd 0.66 -2.50 -0.01"], "nearest_slab_atoms_ang": ["W 1.56 -1.08 -1.97", "W 1.54 1.82 -1.98", "W -1.06 -2.60 -1.97", "W -1.07 3.29 -1.99", "W -1.08 0.42 -1.96", "W 1.50 4.76 -1.99", "W -3.59 -1.08 -2.00", "W 1.51 -4.03 -2.00", "C 0.65 3.28 -3.34", "C 0.66 -2.54 -3.34", "C -1.88 -1.08 -3.33", "C 0.65 0.37 -3.33"]}, "heaped": {"shape": "three-dimensional", "raised_atoms": 1, "distances_between_neighbours_ang": [2.6, 2.6, 2.6, 3.02, 3.02, 3.02], "each_atom's_nearest_in_the_slab_ang": ["W 2.59, W 2.60, W 2.61", "W 3.86", "W 2.60, W 2.60, W 2.60", "W 2.59, W 2.60, W 2.61"], "heights_over_the_clean_slab's_highest_atom_but_H_ang": [1.98, 3.9, 1.98, 1.98], "largest_move_of_a_slab_atom_but_H_ang": 0.06, "bader_charge_e": -1.63, "atoms'_Hirshfeld_moments_muB": [0.0, 0.0, 0.0, 0.0], "moment_of_the_cell_muB": 0.0, "work_function_eV": 4.45, "binding_within_the_cluster_lifted_off_and_frozen_eV": 6.79, "binding_of_that_frozen_cluster_to_the_slab_eV": 11.02, "distance_to_its_periodic_image_ang": 7.6, "atoms_from_its_middle_ang": ["Pd -0.87 1.51 -0.48", "Pd 0.00 0.00 1.44", "Pd -0.87 -1.51 -0.48", "Pd 1.74 0.00 -0.48"], "nearest_slab_atoms_ang": ["W 2.56 1.48 -2.44", "W 0.00 2.96 -2.44", "W -2.57 1.48 -2.44", "W 2.56 -1.49 -2.44", "W 0.00 -2.97 -2.44", "W -2.57 -1.48 -2.44", "W 0.00 0.00 -2.42", "C -0.85 -1.46 -3.80", "C 1.68 0.00 -3.80", "C -0.85 1.46 -3.80"]}}, "lone_adatom": {"binding_against_the_free_atom_eV": {"r²SCAN+rVV10": 4.87, "RPBE": 3.79, "PBEsol": 4.9}, "in_r²SCAN+rVV10": {"each_atom's_nearest_in_the_slab_ang": ["W 2.59, W 2.60, W 2.60"], "heights_over_the_clean_slab's_highest_atom_but_H_ang": [1.96], "largest_move_of_a_slab_atom_but_H_ang": 0.05, "bader_charge_e": -0.53, "atoms'_Hirshfeld_moments_muB": [0.0], "moment_of_the_cell_muB": 0.0, "work_function_eV": 4.64}}, "free_atom's_unpaired_electrons": {"r²SCAN+rVV10": 0.0, "RPBE": 0.0, "PBEsol": 0.0}, "bulk_metal_cohesive_energy_eV": {"r²SCAN+rVV10": 4.44, "RPBE": 3.09, "PBEsol": 4.44}, "clean_slab_in_r²SCAN+rVV10": {"work_function_eV": 5.18}, "other_runs": "Those of the lone adatom, the clean slab and the other references are in this pair's record of two atoms, and each smaller cluster's in its own.", "notes_on_the_results": {"doubts": ["With 4 Pd a learned potential gave a lower structure that came too near its periodic image, such as an endless chain, so a larger cell may hold a lower and longer shape."]}, "run_times": ["relaxations with a learned potential, and not DFT, 5 runs (88 atoms): 1 to 9 s each on one shared H100.", "search for a cluster's structures on the learned potential PET-MAD-S v1.6.0 (88 atoms): 323 s on 8 vCPUs (AMD EPYC).", "search for a cluster's structures on the learned potential PET-OMat-S v1.0.0 (88 atoms): 637 s on 8 vCPUs (AMD EPYC).", "r²SCAN+rVV10 points of a first look at a cluster, in the DFT code, 7 runs (88 atoms): 69 to 106 s each on 8 vCPUs (AMD EPYC, AMD EPYC 9755, Intel Xeon).", "r²SCAN+rVV10 points of a first look at a cluster (first steps chosen on PET-OMat-S v1.0.0, corrected to them), in the DFT code, 4 runs (88 atoms): 67 to 311 s each on 8 vCPUs (AMD EPYC, Intel Xeon).", "r²SCAN+rVV10 points of a first look at a cluster (first steps chosen on PET-MAD-S v1.6.0, corrected to them), in the DFT code, 5 runs (88 atoms): 83 to 109 s each on 8 vCPUs (AMD EPYC, AMD EPYC 9755, Intel Xeon).", "r²SCAN+rVV10 points that relax a cluster, with the search for lower states, in the DFT code, 3 runs (88 atoms): 398 to 588 s each on 16 vCPUs (AMD EPYC, Intel Xeon).", "RPBE points that relax a cluster, with the search for lower states, in the DFT code, 2 runs (88 atoms): 188 to 272 s each on 16 vCPUs (AMD EPYC, Intel Xeon).", "PBEsol points that relax a cluster, with the search for lower states, in the DFT code, 2 runs (88 atoms): 383 to 700 s each on 16 vCPUs (Intel Xeon).", "r²SCAN+rVV10 single points of a cluster lifted off its slab, with the search for lower states, in the DFT code, 2 runs (4 atoms): 76 to 420 s each on 8 vCPUs (Intel Xeon)."]}